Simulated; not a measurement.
{"reaction": "Ti(NH2)2CpCl + NH3 → Ti(NH2)3Cp + HCl", "what": "Protolysis in the gas: the NH2 of NH3 takes the place of Cl on Ti, and that leaves with its H.", "abbreviations": {"Cp": "cyclopentadienyl, C5H5"}, "about": "One reaction of two uncharged molecules in the gas. The first is a precursor for atomic layer or chemical vapour deposition, a fragment of one or the product of its earlier exchanges, and the other a co-reactant, etchant, by-product or radical that it may meet. Such reactions run where doses overlap, and are only analogues of those on a surface. The reaction was listed by rule, so the same pair may react faster in another way, and its molecules may never have been made. Each is taken as a monomer, though some, such as BH3 and many of Al's, dimerise. Formulas show which atoms are joined, and no multiple bonds.", "method": {"program": "PySCF 2.15.1, in Gaussian basis sets with density fitting. Elements beyond Kr have scalar-relativistic core potentials, and lighter ones no relativity.", "search": "The learned potential OrbMol-v2 searched each molecule's shapes, conformers and spins. It sought the path from random guesses with the bonds half made, and by drawing the free molecules together, and followed each saddle down on both sides. Isomers of one complex are taken to interconvert freely.", "structures": "The lowest few forms of each molecule and the lowest path's saddles were relaxed in ωB97X-D3(BJ), in def2-TZVP with def2-SVP on C and H. So were that path's intermediates, and the reactants' complex and the deepest one where the potential binds them by over 34 kJ/mol, in one whole spin. That functional also gave the harmonic vibrations (by finite differences), the dipoles, the Mayer bond orders and the Hirshfeld charges, whose free atoms are spherical, spin-restricted Hartree–Fock ones.", "energies": "Single points on those structures in def2-TZVPD, with no counterpoise correction. ωB97M-V is the main method, and each molecule has the spin that is lowest in it. Open shells are unrestricted, and so is a singlet saddle, pair's complex or molecule with a partly filled d shell, where ωB97X-D3(BJ) finds that lower. Those states were tested for stability only in that functional, from which the others start. The d⁰ molecules of Cr, Ru and Os were tested too, unless a doubt says otherwise, but are taken as open shells only where all four functionals prefer that by 8 kJ/mol or more, since exact exchange favours it. Other singlet molecules are restricted and untested. r²SCAN has no exact exchange, and usually puts barriers too low. Spin–orbit coupling is left out, but for the levels of free O, OH and halogen atoms, which are from separate first-order PBE0 runs in our DFT code.", "CCSD(T)": "On restricted Hartree–Fock orbitals with a frozen core, in def2-TZVPP, plus MP2's change on going to def2-QZVPP. It isn't extrapolated to a complete basis. Transition metals' outer s and p shells, and the d shells of Ga to Br and In to I, are correlated in these valence bases with no counterpoise correction, which overbinds their saddles and complexes (by up to 26 kJ/mol, or 39%, in a few tests in MP2).", "thermal_terms": "Ideal gases at 1 bar, of rigid rotors with unscaled harmonic vibrations, each in one conformer. The entropy of modes under about 100 cm⁻¹ is damped by Grimme's formula. All the methods share these terms.", "rates": "Transition-state theory from the free reactants over each saddle, with Eckart's tunnelling. That is in series with their meeting, as hard spheres 5 Å across, and with the products' parting, by detailed balance with such a meeting (or for a single product, with its falling apart at kT/h). They're forward rates, in the limit of high pressure, with any complex in a steady state. An error of 10 kJ/mol changes one eightfold at 300 °C. The shared entropies' error can be tenfold too, and isn't in the spread."}, "known_errors": ["Against measurements on small molecules, ωB97M-V missed three of our five marks. Its reaction enthalpies are off by 7 kJ/mol on average (8%) in 27 cases with no transition metal, which passed, and by 20 (24%) in 14 with one, which missed. Its 16 rates of abstraction are off threefold on average, which passed. Its 12 other rates are off twentyfold, and their changes between like cases by 106%, which missed. The worst are its only two of transition metals: Ti(NMe2)4 with NH3 is ten million times too slow, for no known reason, and Fe(CO)4 with H2, which changes spin, 20,000 times too fast. Its 20 activation energies are off by 7 kJ/mol (42%), which missed. In that order CCSD(T), which lacks that Ti case, is off by 6%, 16%, elevenfold, eightfold and 21%. Four more cases have no calculated rate. Nearly all the rates are of silanes and germanes, and none is of Mo, W, Ru, Rh or Ir, nor of an exchange between centres, a silylation, an addition to an oxo or a transfer of O.", "In 47 random cases with a rate, most of them small, a separate search from other random starts gave one over ten times higher in 1 (2%), by 300,000 times, and over ten times lower in 2.", "DFT refines only the potential's lowest saddle for a stage, unless that fails. "], "molecules": {"Ti(NH2)2CpCl": {"spin": "singlet", "reacting_bonds": ["Ti–Cl 2.27 Å, order 1.00"], "dipole_D": 3.63, "symmetry_number": 1}, "NH3": {"spin": "singlet", "reacting_bonds": ["H–N 1.01 Å, order 1.00"], "dipole_D": 1.7, "symmetry_number": 3}, "Ti(NH2)3Cp": {"spin": "singlet", "reacting_bonds": ["Ti–N 1.90 Å, order 1.17"], "dipole_D": 0.11, "symmetry_number": 1}, "HCl": {"spin": "singlet", "reacting_bonds": ["H–Cl 1.28 Å, order 0.99"], "dipole_D": 1.26, "symmetry_number": 1}}, "reaction_enthalpy_at_298_K_kJ_mol": {"ωB97M-V": 97.3, "PW6B95-D3(BJ)": 102.8, "PBE0-D3(BJ)": 102.2, "r²SCAN-D4": 101.7, "CCSD(T)": 96.0, "range": "6.8 kJ/mol, 7% of their mean size", "signs": "agree"}, "of_which_zero_point_kJ_mol": -9.2, "reaction_entropy_at_298_K_J_mol_K": -2.1, "ωB97M-V_reaction_free_energy_at_1_bar_kJ_mol": {"100 °C": 97.8, "200 °C": 97.3, "300 °C": 96.5, "400 °C": 95.5}, "paths": [{"whole_spin": "singlet", "tries": 200, "path": "The lowest found. A lower one may exist.", "stages": [{"saddle_between": "the reactants' complex and the products' complex, by descents in DFT", "imaginary_mode_cm-1": "116i", "enthalpy_over_the_free_reactants_at_298_K_kJ_mol": {"ωB97M-V": 92.2, "PW6B95-D3(BJ)": 96.5, "PBE0-D3(BJ)": 96.6, "r²SCAN-D4": 96.8, "range": "4.6 kJ/mol, 5% of their mean size", "signs": "agree"}, "of_which_zero_point_kJ_mol": -6.7, "entropy_at_298_K_J_mol_K": -125.5, "parting": ["Ti–Cl 4.33 Å, order 0.00", "H–N 3.77 Å, order 0.00"], "forming": ["Ti–N 1.91 Å, order 1.14", "H–Cl 1.28 Å, order 0.98"], "charge_on_the_first_reactants_atoms_e": 0.04, "structure_Å": "Ti 0.00 0.00 0.00; C -0.83 1.69 -1.43; H -1.85 1.60 -1.78; C -0.42 2.29 -0.21; H -1.08 2.74 0.53; C 0.98 2.14 -0.10; H 1.60 2.46 0.74; C 1.45 1.46 -1.26; H 2.48 1.17 -1.46; C 0.33 1.18 -2.07; H 0.35 0.63 -3.01; Cl -4.19 1.05 0.21; N 1.64 -0.70 0.69; H 2.58 -0.37 0.58; H 1.64 -1.60 1.13; N -0.94 -1.26 -1.07; H -1.20 -2.15 -0.66; H -1.18 -1.25 -2.05; N -1.03 -0.21 1.59; H -4.00 2.05 0.98; H -2.04 -0.23 1.60; H -0.66 -0.08 2.52"}]}], "rates": {"°C": [100, 200, 300, 400], "log10_rate_constant_cm3_per_molecule_and_s": {"ωB97M-V": [-26.0, -23.1, -21.2, -19.8], "PW6B95-D3(BJ)": [-26.6, -23.6, -21.6, -20.2], "PBE0-D3(BJ)": [-26.6, -23.6, -21.6, -20.2], "r²SCAN-D4": [-26.6, -23.6, -21.6, -20.2], "range": [0.6, 0.5, 0.4, 0.4]}, "ωB97M-V_log10_chance_per_collision": [-16.7, -13.9, -12.0, -10.7], "ωB97M-V_limited_at_300_°C_by": "a saddle", "ωB97M-V_tunnelling_factor_at_the_highest_saddle": [1.0, 1.0, 1.0, 1.0]}, "doubts": ["Some of these results are doubtful; see the notes after them."], "notes_on_the_results": {"doubts": ["DFT didn't confirm the potential's lowest saddle for a stage of the singlet path, so the one given is from its next, which was up to 39 kJ/mol higher."]}, "run_times": ["search over shapes, conformers and spins, with the learned potential OrbMol-v2, 4 runs (2 to 20 atoms): 10 to 114 s each on 4 vCPUs (AMD EPYC, Intel Xeon).", "ωB97X-D3(BJ) relaxations and vibrations, and single points in four functionals, in PySCF, 2 runs (18 to 20 atoms): 3,267 to 3,474 s each on 8 vCPUs (AMD EPYC).", "ωB97X-D3(BJ) relaxations and vibrations, and single points in four functionals, in PySCF, 2 runs (2 to 4 atoms): 8 to 16 s each on 4 vCPUs (AMD EPYC).", "search for a reaction's path, with the learned potential OrbMol-v2, 2 runs (22 atoms): 843 to 903 s each on 16 vCPUs (Intel Xeon).", "ωB97X-D3(BJ) saddle search and vibrations, and single points in four functionals, in PySCF (22 atoms): 11,379 s on 16 vCPUs (AMD EPYC).", "ωB97X-D3(BJ) descents from a saddle, in PySCF (22 atoms): 2,803 s on 16 vCPUs (AMD EPYC).", "ωB97X-D3(BJ) relaxation of a complex, in PySCF (22 atoms): 2,396 s on 16 vCPUs (AMD EPYC).", "CCSD(T) in a triple-zeta basis, and MP2 in that and a quadruple-zeta one, in PySCF, 2 runs (18 to 20 atoms): 7,700 to 9,834 s each on 32 vCPUs (AMD EPYC).", "CCSD(T) in a triple-zeta basis, and MP2 in that and a quadruple-zeta one, in PySCF, 2 runs (2 to 4 atoms): 4 to 8 s each on 4 vCPUs (AMD EPYC)."]}